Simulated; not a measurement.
{"material": "C2/c BiVO₄(11-1) on P-3m1 MgAl₂C₂(10-11)", "family": "junctions of semiconductors and insulators", "design": {"substrate": "MgAl2C2", "film": "BiVO4", "fit": 1}, "method": "One abrupt interface between two stoichiometric slabs in vacuum, at 0 K, with the film strained to the substrate. Indices are on the axes of each space group's standard setting. Each crystal was relaxed beforehand in r²SCAN+rVV10 in VASP. The learned potential PET-MAD ranked its faces and endings, and with D3 chose the arrangement, and but for magnetic metals and some other magnets set the film's thinning and inner displacements and each slab's far face, which DFT holds as they are. r²SCAN+rVV10 in our DFT code (PAW, 480 eV, dipole correction) relaxed up to 6 Å on each side of the interface, and the same atoms of each slab alone, for up to three pairs of endings. The values are those of the pair with the highest work of separation less the cost of its two cuts, which is the potential's less what the bare slabs gain in DFT. Band edges are those of the unstrained bulk crystals in HSE06, plus any spin–orbit shift from r²SCAN in VASP, lined up by the atoms' potentials in each slab's middle, and followed to the interface along any field there.", "check_against_measurements": {"summary": "The valence offsets were compared with published measurements on 103 pairs, whatever face was measured, and the conduction offsets on 40, many of them derived from measured gaps. They were 0.91 and 0.93 eV off (root mean square). Half of the valence offsets were within 0.38 eV, but 19 missed by over 1 eV, and the worst by 3.9 eV. Sorted afterwards, those with a face that is said to be made neutral by a partly filled plane, or with a warning of a field, did no better than predicting no change, and those with a gap of over 6 eV were about 1.2 eV off. The work and the dipole are unchecked. About a fifth of the library was added after this comparison: most of its magnets, ordered alloys and semimetals, every crystal of over 24 atoms, and those with Pr, Nd or a noble gas.", "properties": {"valence offset": {"bar": "missed, with a mean error in a change of 0.92 eV, against a bar of 0.35 and 1.76 for predicting no change", "least_change_taken_as_resolved": "0.95 eV"}, "conduction offset": {"bar": "missed, with a mean error in a change of 0.70 eV, against a bar of 0.35 and 1.42 for predicting no change", "least_change_taken_as_resolved": "0.95 eV"}}}, "warnings": ["Nothing tests how far the two crystals would react in time, or whether this interface could be grown. Other faces, endings or oxygen contents can give very different values."], "caution": "Some of these results are doubtful; see the notes after them.", "substrate": {"formula": "MgAl2C2", "space_group": "P-3m1", "lattice_lengths_A": [3.366, 3.366, 5.76], "face": "(10-11)", "cells_in_the_ending": 1, "outer_planes_before_relaxing": "Al, MgC at 0.7 Å, C at 1.0 Å, Al at 1.6 Å", "on_the_relaxed_bare_face": "each element's outermost atom lies at a depth of 0.0 Å for Al, 0.4 Å for C and 0.6 Å for Mg", "hse06_gap_eV": 2.53, "r2scan_rvv10_gap_without_spin_orbit_coupling_eV": 2.13, "spin_orbit_coupling_included": false, "bare_ionisation_energy_eV": 4.1, "bare_electron_affinity_eV": 1.58}, "film": {"formula": "BiVO4", "space_group": "C2/c", "lattice_lengths_A": [7.231, 11.564, 5.11], "face": "(11-1)", "cells_in_the_ending": 1, "outer_planes_before_relaxing": "BiO, O at 0.4 Å, O at 0.8 Å, VO at 1.3 Å", "on_the_relaxed_bare_face": "each element's outermost atom lies at a depth of 0.0 Å for O, 0.2 Å for Bi and 1.1 Å for V", "note": "The lattice lengths are the unstrained crystal's, and the bare levels the strained film's.", "hse06_gap_eV": 3.14, "r2scan_rvv10_gap_without_spin_orbit_coupling_eV": 2.34, "spin_orbit_coupling_included": true, "bare_ionisation_energy_eV": 6.44, "bare_electron_affinity_eV": 3.3}, "fit": "2 cells of BiVO₄(11-1) on 3 of MgAl₂C₂(10-11), with [1-10] along [2-1-1-3], in 65.2 Å² and 201 atoms; the film is strained by +3.7% and −2.8% in the plane and −0.4% along its normal", "values": {"valence_offset_eV": -2.38, "conduction_offset_eV": -1.77, "work_of_separation_J_per_m2": 1.33, "shortest_distance_across_A": 1.81, "interface_dipole_eV": -0.05, "alignment": "staggered (type II), with the lower conduction edge in BiVO₄ and the higher valence edge in MgAl₂C₂"}, "standard_errors": {}, "definitions": {"valence_offset_eV": "The film's valence edge less the substrate's.", "conduction_offset_eV": "The film's conduction edge less the substrate's.", "work_of_separation_J_per_m2": "The energy to part the interface into two relaxed slabs, with the film still strained.", "shortest_distance_across_A": "The shortest distance between an atom of the substrate and one of the film.", "interface_dipole_eV": "How far joining raises the film's levels against the substrate's, from where a common vacuum level puts them."}, "search": ["the learned potential PET-MAD, with D3's dispersion, relaxed 32 placings, and has a work of separation of 1.57 J/m² for this one", "MgAl₂C₂ ends, before relaxing and in one cell of its face, in Al, MgC at 0.7 Å, C at 1.0 Å, Al at 1.6 Å", "BiVO₄ ends, before relaxing and in one cell of its face, in BiO, O at 0.4 Å, O at 0.8 Å, VO at 1.3 Å"], "other_endings": [], "bonding": "shortest distance across 1.81 Å (O–Al, the film's atom first); contacts within 1.17 times their covalent radii and 0.7 Å of both atoms' shortest: O–Al 4.6 per nm² at 1.81–1.86 Å, O–Mg 3.1 per nm² at 2.05–2.12 Å, Bi–C 3.1 per nm² at 2.47–2.54 Å", "structure": {"cell_A": [[1.683, 6.456, 0.0], [-10.099, 0.0, 0.0], [0.0, 0.0, 50.4]], "symbols": "Al C Mg C Al Al C Mg C Al Al C Mg C Al Al C Mg C Al Al C Mg C Al Al C Mg C Al Al C Mg C Al Al C Mg C Al Al C Mg C Al Al C Mg C Al Al C Mg C Al Al C Mg C Al Al C Mg C Al Al C Mg C Al Al C Mg C Al Al C Mg C Al Al C Mg C Al Al C Mg C Al Al C Mg C Al Al C Mg C Al Al C Mg C Al Bi O O O V O O V O O O Bi Bi O O O V O O V O O O Bi Bi O O O V O O V O O O Bi Bi O O O V O O V O O O Bi Bi O O O V O O V O O O Bi Bi O O O V O O V O O O Bi Bi O O O V O O V O O O Bi Bi O O O V O O V O O O Bi", "substrate_atoms": 105, "positions_from_the_learned_potential_A": [[-6.74, 2.27, 7.24], [-5.05, 3.17, 7.68], [-6.73, 5.13, 7.82], [-6.73, 0.4, 8.06], [-5.05, 1.17, 8.77], [-5.05, 3.65, 9.64], [-6.73, 4.5, 10.32], [-5.05, 6.33, 10.53], [-5.05, 1.69, 10.7], [-6.73, 2.56, 11.32], [-6.73, 4.97, 12.28], [-5.05, 5.82, 12.94], [-5.05, 1.19, 13.1], [-6.73, 3.02, 13.27], [-5.05, 3.87, 13.93], [-5.05, 6.28, 14.88], [-5.05, 0.68, 15.54], [-6.73, 2.51, 15.7], [-5.05, 4.33, 15.87], [-6.73, 5.18, 16.53], [-5.05, 1.14, 17.48], [-6.73, 2.0, 18.14], [-5.05, 3.82, 18.3], [-6.73, 5.65, 18.47], [-6.73, 0.05, 19.12], [-6.73, 2.44, 20.1], [-5.09, 3.31, 20.79], [-6.74, 5.13, 20.84], [-6.74, 0.5, 21.05], [-5.07, 1.28, 21.85], [-5.09, 3.8, 22.74], [-6.75, 4.55, 23.61], [-5.04, 6.18, 23.88], [-5.0, 1.79, 23.83], [-6.79, 2.54, 24.43], [-3.37, 2.27, 7.24], [-1.68, 3.17, 7.68], [-3.36, 5.13, 7.82], [-3.37, 0.4, 8.06], [-1.69, 1.17, 8.77], [-1.68, 3.65, 9.64], [-3.37, 4.5, 10.32], [-1.68, 6.33, 10.53], [-1.68, 1.69, 10.7], [-3.37, 2.56, 11.32], [-3.37, 4.97, 12.28], [-1.68, 5.82, 12.94], [-1.68, 1.19, 13.1], [-3.37, 3.02, 13.27], [-1.68, 3.87, 13.93], [-1.68, 6.28, 14.88], [-1.68, 0.68, 15.54], [-3.37, 2.51, 15.7], [-1.68, 4.33, 15.87], [-3.37, 5.18, 16.53], [-1.68, 1.14, 17.48], [-3.37, 2.0, 18.14], [-1.68, 3.82, 18.3], [-3.37, 5.65, 18.47], [-3.37, 0.03, 19.15], [-3.4, 2.46, 20.12], [-1.68, 3.33, 20.66], [-3.42, 5.12, 20.95], [-3.37, 0.53, 21.08], [-1.69, 1.41, 21.72], [-1.67, 3.83, 22.61], [-3.37, 4.67, 23.19], [-1.54, 6.35, 23.49], [-1.72, 1.96, 23.63], [-3.31, 2.99, 24.31], [-0.0, 2.27, 7.24], [-8.42, 3.17, 7.68], [0.0, 5.13, 7.82], [-0.0, 0.4, 8.06], [-8.42, 1.17, 8.77], [-8.42, 3.65, 9.64], [0.0, 4.5, 10.32], [-8.42, 6.33, 10.53], [-8.42, 1.69, 10.7], [-0.0, 2.56, 11.32], [-0.0, 4.97, 12.28], [-8.42, 5.82, 12.94], [-8.42, 1.19, 13.1], [-0.0, 3.02, 13.27], [-8.42, 3.87, 13.93], [-8.42, 6.28, 14.88], [-8.42, 0.68, 15.54], [-0.0, 2.51, 15.7], [-8.42, 4.33, 15.87], [0.0, 5.18, 16.53], [-8.42, 1.14, 17.48], [0.0, 2.0, 18.14], [-8.42, 3.82, 18.3], [-0.0, 5.65, 18.47], [-0.01, 0.06, 19.13], [0.03, 2.48, 20.09], [-8.38, 3.37, 20.7], [0.06, 5.15, 20.94], [0.01, 0.53, 21.06], [-8.39, 1.32, 21.76], [-8.38, 3.78, 22.7], [0.04, 4.67, 23.29], [-0.05, 0.1, 23.56], [-8.45, 1.88, 23.61], [-0.04, 2.77, 24.29], [-5.08, 4.5, 42.96], [1.1, 5.24, 43.16], [-9.17, 2.55, 42.79], [-7.59, 0.1, 42.35], [-8.7, 4.02, 42.09], [-6.94, 3.93, 41.83], [0.01, 0.51, 41.14], [-8.32, 0.42, 40.87], [0.59, 4.31, 40.54], [-8.01, 1.95, 40.1], [-6.04, 5.7, 39.83], [-6.07, 3.13, 39.7], [0.41, 2.84, 38.59], [-9.91, 0.31, 38.38], [-7.79, 4.02, 38.18], [-6.23, 1.74, 37.79], [-7.57, 5.56, 37.37], [-5.9, 5.66, 37.11], [-8.69, 1.84, 36.51], [-7.01, 1.94, 36.24], [-8.35, 5.76, 35.82], [-6.79, 3.47, 35.43], [-6.37, 0.74, 35.21], [-0.65, 1.48, 35.03], [-8.48, 4.37, 33.92], [-8.66, 1.89, 33.74], [-6.55, 5.61, 33.53], [-0.79, 0.09, 33.14], [-8.01, 0.68, 32.72], [-6.34, 0.79, 32.45], [-7.45, 3.42, 31.85], [-5.77, 3.52, 31.58], [-8.79, 0.88, 31.16], [-5.53, 5.01, 30.72], [0.81, 5.53, 30.57], [0.58, 3.12, 30.44], [-7.26, 5.96, 29.34], [-7.75, 3.5, 28.9], [-6.87, 0.83, 28.8], [-9.57, 1.52, 28.36], [-6.81, 2.37, 28.04], [0.82, 5.75, 27.85], [-6.38, 5.05, 27.18], [-0.43, 1.54, 26.92], [-7.01, 2.38, 26.25], [0.03, 2.99, 26.08], [-0.0, 0.4, 25.62], [-8.21, 4.72, 25.95], [-0.87, 1.27, 42.96], [-4.79, 2.01, 43.16], [-3.28, 5.78, 42.79], [-1.7, 3.33, 42.35], [-4.49, 0.79, 42.09], [-2.73, 0.71, 41.83], [-4.2, 3.74, 41.14], [-2.43, 3.65, 40.87], [-5.3, 1.08, 40.54], [-2.12, 5.18, 40.1], [-1.83, 2.47, 39.83], [-0.18, 6.36, 39.7], [-3.79, 6.07, 38.59], [-4.02, 3.54, 38.38], [-3.58, 0.8, 38.18], [-0.34, 4.97, 37.79], [-3.36, 2.33, 37.37], [-1.69, 2.44, 37.11], [-2.8, 5.07, 36.51], [-1.12, 5.17, 36.24], [-4.14, 2.53, 35.82], [-2.58, 0.25, 35.43], [-0.48, 3.97, 35.21], [-4.86, 4.71, 35.03], [-4.27, 1.14, 33.92], [-2.77, 5.11, 33.74], [-2.34, 2.38, 33.53], [-4.99, 3.32, 33.14], [-2.12, 3.91, 32.72], [-0.45, 4.02, 32.45], [-3.24, 0.19, 31.85], [-1.57, 0.29, 31.58], [-2.9, 4.11, 31.16], [-1.36, 1.8, 30.72], [-5.06, 2.27, 30.64], [-3.6, 6.38, 30.46], [-2.97, 2.73, 29.33], [-3.36, 0.27, 29.01], [-1.04, 3.98, 28.86], [-3.7, 4.98, 28.28], [-0.88, 5.52, 28.05], [-5.19, 2.84, 28.09], [-2.07, 1.75, 27.22], [-4.66, 4.7, 26.93], [-1.51, 5.6, 26.47], [-4.42, 6.02, 25.81], [-3.91, 3.43, 25.95], [-4.5, 1.02, 26.21]], "relaxed_positions_A": [[-6.74, 2.27, 7.24], [-5.05, 3.17, 7.68], [-6.73, 5.13, 7.82], [-6.73, 0.4, 8.06], [-5.05, 1.17, 8.77], [-5.05, 3.65, 9.64], [-6.73, 4.5, 10.32], [-5.05, 6.33, 10.53], [-5.05, 1.69, 10.7], [-6.73, 2.56, 11.32], [-6.73, 4.97, 12.28], [-5.05, 5.82, 12.94], [-5.05, 1.19, 13.1], [-6.73, 3.02, 13.27], [-5.05, 3.87, 13.93], [-5.05, 6.28, 14.88], [-5.05, 0.68, 15.54], [-6.73, 2.51, 15.7], [-5.05, 4.33, 15.87], [-6.73, 5.18, 16.53], [-5.05, 1.14, 17.48], [-6.73, 2.0, 18.14], [-5.05, 3.82, 18.3], [-6.73, 5.65, 18.47], [-6.72, 0.05, 19.11], [-6.74, 2.43, 20.1], [-5.1, 3.28, 20.83], [-6.74, 5.13, 20.79], [-6.74, 0.49, 21.06], [-5.08, 1.29, 21.83], [-5.09, 3.8, 22.75], [-6.75, 4.5, 23.69], [-5.01, 6.17, 23.88], [-4.99, 1.75, 23.86], [-6.79, 2.49, 24.43], [-3.37, 2.27, 7.24], [-1.68, 3.17, 7.68], [-3.36, 5.13, 7.82], [-3.37, 0.4, 8.06], [-1.69, 1.17, 8.77], [-1.68, 3.65, 9.64], [-3.37, 4.5, 10.32], [-1.68, 6.33, 10.53], [-1.68, 1.69, 10.7], [-3.37, 2.56, 11.32], [-3.37, 4.97, 12.28], [-1.68, 5.82, 12.94], [-1.68, 1.19, 13.1], [-3.37, 3.02, 13.27], [-1.68, 3.87, 13.93], [-1.68, 6.28, 14.88], [-1.68, 0.68, 15.54], [-3.37, 2.51, 15.7], [-1.68, 4.33, 15.87], [-3.37, 5.18, 16.53], [-1.68, 1.14, 17.48], [-3.37, 2.0, 18.14], [-1.68, 3.82, 18.3], [-3.37, 5.65, 18.47], [-3.37, 0.04, 19.15], [-3.4, 2.46, 20.11], [-1.67, 3.33, 20.69], [-3.41, 5.13, 20.94], [-3.37, 0.53, 21.09], [-1.7, 1.43, 21.71], [-1.66, 3.83, 22.63], [-3.37, 4.68, 23.21], [-1.55, 6.36, 23.46], [-1.73, 1.97, 23.64], [-3.3, 2.99, 24.31], [-0.0, 2.27, 7.24], [-8.42, 3.17, 7.68], [0.0, 5.13, 7.82], [-0.0, 0.4, 8.06], [-8.42, 1.17, 8.77], [-8.42, 3.65, 9.64], [0.0, 4.5, 10.32], [-8.42, 6.33, 10.53], [-8.42, 1.69, 10.7], [-0.0, 2.56, 11.32], [0.0, 4.97, 12.28], [-8.42, 5.82, 12.94], [-8.42, 1.19, 13.1], [0.0, 3.02, 13.27], [-8.42, 3.87, 13.93], [-8.42, 6.28, 14.88], [-8.42, 0.68, 15.54], [0.0, 2.51, 15.7], [-8.42, 4.33, 15.87], [0.0, 5.18, 16.53], [-8.42, 1.14, 17.48], [0.0, 2.0, 18.14], [-8.42, 3.82, 18.3], [0.0, 5.65, 18.47], [-0.01, 0.07, 19.12], [0.03, 2.48, 20.09], [-8.38, 3.37, 20.72], [0.08, 5.16, 20.92], [-0.0, 0.53, 21.07], [-8.39, 1.32, 21.76], [-8.38, 3.77, 22.71], [0.06, 4.67, 23.35], [-0.09, 0.15, 23.53], [-8.46, 1.87, 23.63], [-0.05, 2.77, 24.31], [-5.08, 4.47, 42.97], [1.1, 5.21, 43.17], [-9.17, 2.52, 42.8], [-7.59, 0.07, 42.36], [-8.7, 3.99, 42.1], [-6.94, 3.9, 41.84], [0.01, 0.48, 41.16], [-8.32, 0.39, 40.88], [0.59, 4.28, 40.55], [-8.01, 1.92, 40.11], [-6.04, 5.67, 39.85], [-6.07, 3.1, 39.71], [0.41, 2.81, 38.6], [-9.91, 0.28, 38.39], [-7.79, 3.99, 38.2], [-6.23, 1.71, 37.81], [-7.57, 5.53, 37.39], [-5.9, 5.63, 37.12], [-8.69, 1.81, 36.52], [-7.01, 1.91, 36.25], [-8.35, 5.72, 35.83], [-6.79, 3.44, 35.44], [-6.37, 0.71, 35.22], [-0.65, 1.45, 35.05], [-8.48, 4.34, 33.93], [-8.66, 1.85, 33.76], [-6.55, 5.57, 33.54], [-0.79, 0.06, 33.15], [-8.01, 0.65, 32.73], [-6.34, 0.76, 32.46], [-7.45, 3.39, 31.86], [-5.77, 3.49, 31.6], [-8.79, 0.85, 31.18], [-5.54, 4.97, 30.74], [0.79, 5.5, 30.59], [0.59, 3.07, 30.39], [-7.28, 5.91, 29.28], [-7.75, 3.49, 28.92], [-6.87, 0.81, 28.8], [-9.56, 1.51, 28.39], [-6.8, 2.34, 28.04], [0.82, 5.79, 27.9], [-6.37, 5.0, 27.19], [-0.44, 1.5, 26.94], [-6.99, 2.31, 26.27], [0.02, 2.94, 26.11], [-0.0, 0.39, 25.63], [-8.18, 4.7, 25.78], [-0.87, 1.24, 42.97], [-4.79, 1.98, 43.17], [-3.28, 5.75, 42.8], [-1.7, 3.3, 42.36], [-4.49, 0.76, 42.1], [-2.73, 0.68, 41.84], [-4.2, 3.71, 41.16], [-2.43, 3.62, 40.88], [-5.3, 1.05, 40.55], [-2.12, 5.15, 40.11], [-1.83, 2.44, 39.85], [-0.18, 6.33, 39.71], [-3.79, 6.04, 38.6], [-4.02, 3.51, 38.39], [-3.58, 0.77, 38.2], [-0.34, 4.94, 37.81], [-3.36, 2.3, 37.39], [-1.69, 2.41, 37.12], [-2.8, 5.04, 36.52], [-1.12, 5.14, 36.25], [-4.14, 2.5, 35.83], [-2.58, 0.21, 35.44], [-0.48, 3.94, 35.22], [-4.86, 4.68, 35.05], [-4.27, 1.11, 33.93], [-2.77, 5.08, 33.76], [-2.34, 2.35, 33.54], [-4.99, 3.29, 33.15], [-2.12, 3.88, 32.73], [-0.45, 3.99, 32.46], [-3.24, 0.16, 31.86], [-1.57, 0.26, 31.6], [-2.9, 4.08, 31.18], [-1.36, 1.76, 30.73], [-5.09, 2.24, 30.65], [-3.6, 6.33, 30.4], [-2.96, 2.7, 29.29], [-3.38, 0.25, 29.03], [-1.02, 3.94, 28.89], [-3.7, 4.92, 28.33], [-0.86, 5.5, 28.08], [-5.18, 2.79, 28.11], [-2.08, 1.73, 27.24], [-4.66, 4.68, 26.95], [-1.49, 5.56, 26.52], [-4.41, 6.0, 25.84], [-3.94, 3.41, 25.96], [-4.48, 1.02, 26.17]], "largest_force_eV_per_A": 0.07}, "notes_on_the_results": {"known_limit": "Our DFT code often warns that a k-mesh, which is shifted off Γ, lacks the crystal's symmetry. For 107 bulk crystals with that warning, the HSE06 gaps were within 0.1 eV of VASP's. Its effect on the slabs is untested. C2/c BiVO₄'s gap here, which adds spin–orbit shifts from r²SCAN in VASP to HSE06's edges at a set of k-points, is probably wider than HSE06's own. "}, "run_times": ["structure search with the learned potential PET-MAD and D3 (201 atoms): 515 s on 16 vCPUs (AMD EPYC).", "r²SCAN+rVV10 potentials and edges of a bulk crystal in our DFT code, 2 runs (5 to 12 atoms): 4 to 7 s each on 16 vCPUs (AMD EPYC).", "HSE06 band edges of a bulk crystal in our DFT code, 2 runs (5 to 12 atoms): 6 to 14 s each on 16 vCPUs (AMD EPYC).", "r²SCAN+rVV10 relaxation of a slab in our DFT code, 3 runs (96 to 201 atoms): 55 to 1,680 s each on 16 vCPUs (AMD EPYC, Intel Xeon).", "r²SCAN+rVV10 single point of a slab in our DFT code, 3 runs (96 to 201 atoms): 26 to 134 s each on 16 vCPUs (AMD EPYC, Intel Xeon)."]}